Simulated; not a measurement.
{"formula": "La2Ni9In", "space_group": "Cmmm", "property": "orbital make-up of the electronic states", "method": {"name": "r²SCAN, with Löwdin's projections of the states", "program": "our DFT code", "known_error": "In our tests on 61 crystals, our DFT code and VASP agreed within 0.05 eV on a centre and 1 point on a share nine times in ten, but another choice of orbitals often changes a share by 10 to 60% of itself, and typically moves a centre by 0.1 eV, or by 0.3 for an early metal's d and 0.7 for a metal's p."}, "notes": ["Our DFT code projects the states on free atoms' orbitals, made orthogonal by Löwdin's method, and our own script averages over energy, so counts and shares are approximate.", "A shell's centre is the mean energy of the middle 80% of its filled states, over all its element's atoms, and its marks are the means around their 10% and 90% points. Its count includes its share of the bonds, so a formally empty shell has one too.", "Energies are from the Fermi level, and states are counted down to −12 eV, or −17 for La 5d, In 5s and In 5p. A shell may have gaps between its marks, so its centre is a mean and needn't be a level. Weight in a distant band can pull a mark far out, and the centre too.", "Densities of states are of both spins, and are converged to about 5%, except beside narrow peaks and in dips. Those at the Fermi level are averaged over about 0.1 eV, so beside a steep edge they take in its tail.", "The rest of the states lies in shells that aren't named, such as most elements' outer s, or in no orbital, as between the atoms. Most metals' empty p shells aren't projected on, so their neighbours' counts and shares take in part of that weight.", "The d shell of La is wide enough to take in part of the neighbours' states, so its weight in the filled states and at the Fermi level can be too high.", "The f shell of La is empty in the free atom, so its count is mixed in from other states, and its weight in the filled states and at the Fermi level depends much on the projection.", "These states are calculated without spin–orbit coupling, which would split In 5p."], "caution": "The crystal's structure or ground state is in some doubt; see the notes after the results.", "values": {"filled_shells": {"La 5d": {"electrons_per_atom": 2.5, "centre_eV": -2.79, "lower_mark_eV": -5.3, "upper_mark_eV": -0.8}, "La 4f": {"electrons_per_atom": 0.2, "centre_eV": -1.78, "lower_mark_eV": -3.4, "upper_mark_eV": -0.5}, "Ni 3d": {"electrons_per_atom": 8.8, "centre_eV": -1.77, "lower_mark_eV": -3.2, "upper_mark_eV": -0.6}, "In 5s": {"electrons_per_atom": 1.2, "centre_eV": -6.64, "lower_mark_eV": -8.1, "upper_mark_eV": -2.6}, "In 5p": {"electrons_per_atom": 2.5, "centre_eV": -3.29, "lower_mark_eV": -7.0, "upper_mark_eV": -0.9}}, "states_at_the_fermi_level_per_eV_per_atom": 0.73, "mean_states_per_eV_per_atom_in_ranges_from_the_fermi_level": {"−1.5 to 0 eV": 2.05, "−0.3 to 0 eV": 0.85, "0 to 0.3 eV": 0.68, "0 to 1.5 eV": 0.62}, "shares_at_the_fermi_level_percent": {"Ni 3d": 75, "La 5d": 8, "In 5p": 4, "La 4f": 1, "the rest": 10}, "states_at_the_fermi_level_per_eV_per_atom_of_its_element": {"La 5d": 0.36, "La 4f": 0.046, "Ni 3d": 0.74, "In 5s": 0.043, "In 5p": 0.39}}, "structure": {"cell": {"a": 4.968, "b": 8.901, "c": 8.092}, "sites": [["La", "4k", 0, 0, 0.2277], ["Ni", "2b", 0.5, 0, 0], ["Ni", "4e", 0.25, 0.25, 0], ["Ni", "4f", 0.25, 0.25, 0.5], ["Ni", "8n", 0, 0.3168, 0.2443], ["In", "2c", 0.5, 0, 0.5]], "relaxed_in": "r²SCAN", "starting_structure": "a guess, made by putting other elements into another crystal's structure, and relaxing or resizing it with learned potentials"}, "ground_state": {"method": "r²SCAN", "program": "our DFT code", "energy_above_hull_meV_per_atom": 26, "magnetic_order": "ferromagnetic"}, "notes_on_the_results": {"notes": ["Within 1.5 eV of the Fermi level the density of states, per eV and atom and averaged over about 0.1 eV, is highest (3.18) at −0.85 eV. Within 1.5 eV of the Fermi level it is lowest (0.45) at +0.50 eV.", "The remaining notes are on the crystal's structure and ground state.", "DFT often gives a metal weak moments that the real one lacks, so this one's may not be real."]}, "run_times": {"this_property": ["Our DFT code, r²SCAN single point with density of states (12 atoms, 320 k-points, 1,800-point k-mesh for the density of states, spin-polarised): 90 s on 16 vCPUs (AMD EPYC)."]}}